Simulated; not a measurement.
{"series": "Wet etching by HF with H₃O⁺, with 3 further water molecules: Si–SiH₃, with OH or F on the centre", "what_changes": "the number of F groups on the centre", "about": "These values are gathered from the members' own records, and the series may have further members that aren't given here. A pair of members is compared in the methods that have both. The methods disagree on it if two put it in opposite orders, each by more than any stated margin, and it's otherwise too close to tell if one is within that margin. Signs are counted likewise. A percentage is null where the mean size is within the margin. Agreement between methods doesn't show that they're right.", "quantities": [{"quantity": "the free-energy barrier at 25 °C, in kJ/mol, as the largest rise from the separate reactants, their complex or an intermediate", "methods_and_checks": ["Each cluster is a free molecule, whose name gives the bond that breaks after a dash, or as atoms 1 and 2 of its SMILES, and one step's rate isn't a film's etch rate. The functionals' values are def2-TZVPD single points by PySCF 2.15.1, in SMD water unless another continuum is named, on B3LYP-D4's structures, which a learned potential proposed, and with B3LYP-D4's vibrations. Any CCSD(T) is Psi4 1.11's DLPNO, with MP2's correction to the basis limit and ωB97M-V's solvation. The separate reactants are the cluster alone, and the etchant with its waters, each at 1 mol/L but for water, which is pure. Every method's barrier is along the path whose top is the lowest found by ωB97M-V, though it may start from a minimum beside that path, and every method's highest free energy is on that same path, which needn't be the lowest by the other methods. These calculations missed their check against measurements. ωB97M-V's barriers are 13 kJ/mol (17%) off on average for molecules in water, and order 49 of 53 clearly different pairs rightly, but its differences are about as far off as the measured ones are large. Against films' etch rates it's 27 kJ/mol (30%) off for Si, Ge and their compounds, and 44 (54%) too low for metals' oxides. It orders only 24 of 35 clear pairs of films rightly, and wrongly makes nitride faster than silica in dilute HF, and Ge slower than Si in H₂O₂.", "The etchant's parts start together, and the cost of bringing them together from a dilute bath is left out."], "members": [{"member": "Si(OH)₃–SiH₃", "note": "Associative. Its zero leaves out the coming together of HF and H₃O⁺ from a dilute bath, whose free energy is +21 kJ/mol by ωB97M-V at 1 mol/L, from three waters round each.", "ωB97M-V": 94.3, "PBE0-D3(BJ)": 100.4, "r²SCAN-D4": 98.8, "LC-ωPBE-D3(BJ)": 118.8, "CCSD(T)": 103.2, "ωB97M-V in C-PCM": 119.4}, {"member": "SiF₃–SiH₃", "note": "Associative. Its zero leaves out the coming together of HF and H₃O⁺ from a dilute bath, whose free energy is +21 kJ/mol by ωB97M-V at 1 mol/L, from three waters round each.", "ωB97M-V": 135.5, "PBE0-D3(BJ)": 142.3, "r²SCAN-D4": 130.1, "LC-ωPBE-D3(BJ)": 157.6, "CCSD(T)": 143.9, "ωB97M-V in C-PCM": 163.9}], "agreement": {"margin": 4.0, "all methods": {"on_each_member's_sign": {"agree": 2, "disagree": 0}, "on_each_pair's_order": {"agree": 1, "disagree": 0}}, "PBE0-D3(BJ) against ωB97M-V": {"on_each_member's_sign": {"agree": 2, "disagree": 0}, "on_each_pair's_order": {"agree": 1, "disagree": 0}, "mean_difference": 6.45, "mean_absolute_difference_as_percent_of_the_mean_size": 5.6, "mean_absolute_difference_in_changes_between_members_as_percent_of_their_mean_size": 1.7}, "r²SCAN-D4 against ωB97M-V": {"on_each_member's_sign": {"agree": 2, "disagree": 0}, "on_each_pair's_order": {"agree": 1, "disagree": 0}, "mean_difference": -0.45, "mean_absolute_difference_as_percent_of_the_mean_size": 4.3, "mean_absolute_difference_in_changes_between_members_as_percent_of_their_mean_size": 24.0}, "LC-ωPBE-D3(BJ) against ωB97M-V": {"on_each_member's_sign": {"agree": 2, "disagree": 0}, "on_each_pair's_order": {"agree": 1, "disagree": 0}, "mean_difference": 23.3, "mean_absolute_difference_as_percent_of_the_mean_size": 20.3, "mean_absolute_difference_in_changes_between_members_as_percent_of_their_mean_size": 5.8}, "CCSD(T) against ωB97M-V": {"on_each_member's_sign": {"agree": 2, "disagree": 0}, "on_each_pair's_order": {"agree": 1, "disagree": 0}, "mean_difference": 8.65, "mean_absolute_difference_as_percent_of_the_mean_size": 7.5, "mean_absolute_difference_in_changes_between_members_as_percent_of_their_mean_size": 1.2}, "ωB97M-V in C-PCM against ωB97M-V": {"on_each_member's_sign": {"agree": 2, "disagree": 0}, "on_each_pair's_order": {"agree": 1, "disagree": 0}, "mean_difference": 26.8, "mean_absolute_difference_as_percent_of_the_mean_size": 23.3, "mean_absolute_difference_in_changes_between_members_as_percent_of_their_mean_size": 8.0}}}, {"quantity": "the path's highest free energy above the separate reactants at 25 °C, in kJ/mol", "methods_and_checks": ["Each cluster is a free molecule, whose name gives the bond that breaks after a dash, or as atoms 1 and 2 of its SMILES, and one step's rate isn't a film's etch rate. The functionals' values are def2-TZVPD single points by PySCF 2.15.1, in SMD water unless another continuum is named, on B3LYP-D4's structures, which a learned potential proposed, and with B3LYP-D4's vibrations. Any CCSD(T) is Psi4 1.11's DLPNO, with MP2's correction to the basis limit and ωB97M-V's solvation. The separate reactants are the cluster alone, and the etchant with its waters, each at 1 mol/L but for water, which is pure. Every method's barrier is along the path whose top is the lowest found by ωB97M-V, though it may start from a minimum beside that path, and every method's highest free energy is on that same path, which needn't be the lowest by the other methods. These calculations missed their check against measurements. ωB97M-V's barriers are 13 kJ/mol (17%) off on average for molecules in water, and order 49 of 53 clearly different pairs rightly, but its differences are about as far off as the measured ones are large. Against films' etch rates it's 27 kJ/mol (30%) off for Si, Ge and their compounds, and 44 (54%) too low for metals' oxides. It orders only 24 of 35 clear pairs of films rightly, and wrongly makes nitride faster than silica in dilute HF, and Ge slower than Si in H₂O₂.", "The etchant's parts start together, and the cost of bringing them together from a dilute bath is left out."], "members": [{"member": "Si(OH)₃–SiH₃", "ωB97M-V": 94.3, "PBE0-D3(BJ)": 100.4, "r²SCAN-D4": 98.8, "LC-ωPBE-D3(BJ)": 118.8, "CCSD(T)": 103.2, "ωB97M-V in C-PCM": 119.4}, {"member": "SiF₃–SiH₃", "ωB97M-V": 135.5, "PBE0-D3(BJ)": 142.3, "r²SCAN-D4": 130.1, "LC-ωPBE-D3(BJ)": 157.6, "CCSD(T)": 143.9, "ωB97M-V in C-PCM": 163.9}], "agreement": {"margin": 4.0, "all methods": {"on_each_member's_sign": {"agree": 2, "disagree": 0}, "on_each_pair's_order": {"agree": 1, "disagree": 0}}, "PBE0-D3(BJ) against ωB97M-V": {"on_each_member's_sign": {"agree": 2, "disagree": 0}, "on_each_pair's_order": {"agree": 1, "disagree": 0}, "mean_difference": 6.45, "mean_absolute_difference_as_percent_of_the_mean_size": 5.6, "mean_absolute_difference_in_changes_between_members_as_percent_of_their_mean_size": 1.7}, "r²SCAN-D4 against ωB97M-V": {"on_each_member's_sign": {"agree": 2, "disagree": 0}, "on_each_pair's_order": {"agree": 1, "disagree": 0}, "mean_difference": -0.45, "mean_absolute_difference_as_percent_of_the_mean_size": 4.3, "mean_absolute_difference_in_changes_between_members_as_percent_of_their_mean_size": 24.0}, "LC-ωPBE-D3(BJ) against ωB97M-V": {"on_each_member's_sign": {"agree": 2, "disagree": 0}, "on_each_pair's_order": {"agree": 1, "disagree": 0}, "mean_difference": 23.3, "mean_absolute_difference_as_percent_of_the_mean_size": 20.3, "mean_absolute_difference_in_changes_between_members_as_percent_of_their_mean_size": 5.8}, "CCSD(T) against ωB97M-V": {"on_each_member's_sign": {"agree": 2, "disagree": 0}, "on_each_pair's_order": {"agree": 1, "disagree": 0}, "mean_difference": 8.65, "mean_absolute_difference_as_percent_of_the_mean_size": 7.5, "mean_absolute_difference_in_changes_between_members_as_percent_of_their_mean_size": 1.2}, "ωB97M-V in C-PCM against ωB97M-V": {"on_each_member's_sign": {"agree": 2, "disagree": 0}, "on_each_pair's_order": {"agree": 1, "disagree": 0}, "mean_difference": 26.8, "mean_absolute_difference_as_percent_of_the_mean_size": 23.3, "mean_absolute_difference_in_changes_between_members_as_percent_of_their_mean_size": 8.0}}}]}